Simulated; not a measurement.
{"series": "Pairs of a vacancy of Ga with a defect on a site of O in β-Ga2O3, at the charge 0", "what_changes": "the partner", "about": "These values are gathered from the members' own records, and the series may have further members that aren't given here. A pair of members is compared in the methods that have both. The methods disagree on it if two put it in opposite orders, each by more than any stated margin, and it's otherwise too close to tell if one is within that margin. Signs are counted likewise. A percentage is null where the mean size is within the margin. Agreement between methods doesn't show that they're right.", "quantities": [{"quantity": "the relaxation volume, in Å³", "methods_and_checks": ["Plane-wave PAW DFT, from supercells' stresses, with each method on its own lattice. Against measurements, and as a share of their mean size, HSE06 missed the volumes of 12 dopants in Si, Ge, GaAs and diamond by 20% on average, the pressure shifts of 16 levels in Si, Ge, GaAs and InP by 19%, and the traceless dipoles of 6 defects in Si and diamond by 26%, with every clear sign right. Most of those levels' shifts are largely the band's own. No other host was checked, and so no oxide or nitride."], "members": [{"member": "F on a site of O", "HSE06": -0.8, "DD-r²SCAN": -1.2, "r²SCAN": -2.0}, {"member": "a vacancy of O", "HSE06": -3.6, "DD-r²SCAN": -3.8, "r²SCAN": -4.2}], "agreement": {"margin": 0.7, "all methods": {"on_each_member's_sign": {"agree": 2, "disagree": 0}, "on_each_pair's_order": {"agree": 1, "disagree": 0}}, "DD-r²SCAN against HSE06": {"on_each_member's_sign": {"agree": 2, "disagree": 0}, "on_each_pair's_order": {"agree": 1, "disagree": 0}, "mean_difference": -0.3, "mean_absolute_difference_as_percent_of_the_mean_size": 13.6, "mean_absolute_difference_in_changes_between_members_as_percent_of_their_mean_size": 7.1}, "r²SCAN against HSE06": {"on_each_member's_sign": {"agree": 2, "disagree": 0}, "on_each_pair's_order": {"agree": 1, "disagree": 0}, "mean_difference": -0.9, "mean_absolute_difference_as_percent_of_the_mean_size": 40.9, "mean_absolute_difference_in_changes_between_members_as_percent_of_their_mean_size": 21.4}}}]}